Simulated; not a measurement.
{"property": "local vibrational modes of a defect", "host": "3C-SiC", "formula": "SiC", "defect": "an interstitial C", "symbol": "C_i", "charge": "+1", "space_group_of_the_host": "F-43m", "series": ["Local modes of an interstitial atom in 3C-SiC", "Local modes of C_i in 3C-SiC, by charge", "Local modes of C_i(+1) across hosts"], "method": "Every value is calculated by DFT, and not measured, in the plane-wave PAW program VASP 6.6.1, and is in the meta-GGA r²SCAN unless it's under another method's name. The cell has 90 sites, on the lattice of r²SCAN in our DFT code, with one mean-value k-point, a cutoff of 500 eV and the PAW files C_GW_new and Si. Its charge has a uniform background, and its forces no correction for that. Each run began with a rough one in PBEsol, from neutral atoms, whose mismatch in charge can set off a BRMIX warning there. The form and spin that it starts from were the lowest at this charge in HSE06, in a search of many sites, shapes and spins in our DFT code, in which this charge is stable for some Fermi levels. That leaves out states whose carrier spreads into the host's bands. Such a search misses a lower form in about 4% of cases. r²SCAN relaxed that start, and moved the light atom (C#1) by ±0.02 Å along three axes. The other force constants began as the perfect supercell's in r²SCAN, with guessed springs for new bonds. Those that a local mode needs were then calculated, by further moves along it, until at least 95% of it lay along calculated moves. That analysis is by our own code. To compare methods, the screened hybrid HSE06 and the GGAs PBEsol and RPBE were each set to relax the defect in that cell, and to move it there along the highest of those modes, up to three (only the highest of a degenerate set), allowing for a small change in their shape. All keep that one lattice. Each method's own would change its values. There is no dispersion term, spin–orbit coupling, temperature or zero-point expansion of the lattice.", "lab_check": "For modes of heavier atoms, r²SCAN passed a check against 45 measured lines in semiconductors, with none in an oxide. It found no mode for one. Its harmonic values of the rest were 2.0% off on average and 9% at worst, and its changes between defects in one host were 8% off, with the right sign in 269 of the 270 that were over 3%. HSE06 was about 2% off, and PBEsol and RPBE 3 to 4% too low. Over both H and heavier atoms, 45 isotope shifts were 4.6% off. Most of the measured lines were read in abstracts, reviews and tables, and no mode in a gap of the host's bands was among them.", "known_error": "In 95 defects in oxides, nitrides and other crystals with wide gaps, a cell of about twice this size changed local modes by 0.5% on average and 2.6% at most, but for one that relaxed otherwise. A 2×2×2 k-mesh changed those of about 120 defects by 0.2% on average and 3% at most. Harder PAW files at 950 eV changed 115 defects' modes by 0.5% on average and 7% at most. Moving every atom changed three defects' by at most 0.2%. A mode near a band's edge can count as local in one cell and not in another, and one can be missed if it's weakly localised, above all in a gap, or if it lies mostly on a displaced neighbour. Under 1,000 cm⁻¹ HSE06's values, which come from its forces, are now and then rough. ", "definitions": "A local mode here lies outside the perfect crystal's phonon bands (over 1% above their top, or in a gap and 2.5% clear of them), and has at least 30% of its kinetic energy on the light atoms and their neighbours. The defect's other atoms may have modes of their own, which are given apart, and only where they were calculated and lie over 2% above the bands. The point group is that of the atoms within about 3 Å of the defect, to 0.05 Å. Modes that it makes degenerate are given as one, at their mean, since the cell's shape and its k-points can split them, and can lower the point group too. Wavenumbers are harmonic unless they're called anharmonic, and are for each element's commonest isotope. Whether a mode shows in infrared absorption or Raman scattering isn't calculated. A light atom's force constants and own wavenumbers are with every other atom held, along its three principal axes, and aren't lines of a spectrum. Its quartiles are those of the wavenumbers among which its kinetic energy along that axis is shared once all atoms move. Inside the host's bands these are rough, since they rest mostly on the perfect crystal's force constants, and are no sharp lines. A small v is a vacancy.", "structure_in_r²SCAN": {"shape": "One C lies 0.66 Å from a 4-fold site of C, with 1 C at 1.31 Å and 2 Si at 1.82 Å. Of the host's other atoms, these have drawn apart: Si–C from 1.89 to 2.60 Å and Si–C from 1.89 to 2.60 Å.", "point_group": "D2, but within 0.15 Å of D2d", "atoms_Å": {"C#1": "0.000 0.000 0.000", "C#2": "-0.004 1.315 0.009", "Si#3": "-1.237 -0.658 -1.160", "Si#4": "1.239 -0.650 1.165"}, "largest_force_left_eV/Å": 0.004}, "electrons_in_r²SCAN": {"net_spin_μB": 1, "moments_in_the_atoms'_spheres_μB": {"C#1": 0.23, "C#2": 0.22}, "least_gap_within_one_spin_at_the_k_point_eV": 0.76, "energies_of_other_net_spins_above_it_unrelaxed_eV": {"3 μB": 2.28}}, "top_of_the_host's_phonon_bands_in_r²SCAN": "965 cm⁻¹, from the force constants of a perfect cell of 216 sites. Those lack the long-range field of the longest longitudinal optical waves, which may lie higher, or in a gap. Without that field a gap among the optical bands can also close, and a mode in it then isn't listed.", "local_modes": [{"r²SCAN_wavenumber_cm⁻¹": 1587, "degeneracy": 1, "lies": "64% above the host's phonon bands", "motion": "It mainly stretches C#2–C#1.", "shares_of_its_kinetic_energy": {"C#1": 0.5, "C#2": 0.5}, "moves_for_a_longest_of_1": {"C#1": "0.00 -1.00 -0.01", "C#2": "-0.01 1.00 0.01"}, "changes_of_bonds_with_those_moves": {"C#1–C#2": 2.0, "C#1–Si#3": -0.38, "C#1–Si#4": -0.36}, "direction_of_C#1's_move": "1° from a ⟨100⟩ direction", "isotopes_in_r²SCAN": [{"change": "¹³C in place of ¹²C at C#1", "wavenumber_cm⁻¹": 1557, "shift_cm⁻¹": -30.7}, {"change": "¹³C in place of ¹²C at C#2", "wavenumber_cm⁻¹": 1557, "shift_cm⁻¹": -30.7}], "by_method_cm⁻¹": {"r²SCAN": 1587, "HSE06": 1629, "PBEsol": 1562, "RPBE": 1556}, "methods'_range_as_%_of_their_mean": 4.6}], "light_atoms_in_r²SCAN": [{"atom": "C#1", "neighbours_Å": {"C#2": 1.315, "Si#3": 1.819, "Si#4": 1.821}, "principal_axes": [{"axis": "0.00 1.00 0.01", "force_constant_eV/Å²": 60.0, "own_wavenumber_cm⁻¹": 1166, "quartiles_cm⁻¹": [390, 900, 1590]}, {"axis": "0.75 -0.01 0.66", "force_constant_eV/Å²": 29.4, "own_wavenumber_cm⁻¹": 816, "quartiles_cm⁻¹": [840, 900, 930]}, {"axis": "0.66 0.01 -0.75", "force_constant_eV/Å²": 6.92, "own_wavenumber_cm⁻¹": 396, "quartiles_cm⁻¹": [330, 400, 430]}]}], "bonds_by_method_Å": {"C#1–C#2": {"r²SCAN": 1.315, "HSE06": 1.309, "PBEsol": 1.321, "RPBE": 1.323}}, "host_crystal": {"primitive_cell_Å": ["2.1783 -2.1783 0.0000", "-2.1783 0.0000 -2.1783", "2.1783 2.1783 0.0000"], "supercell_matrices": {"90 sites": [[1, 2, 4], [-1, 3, 1], [-4, -3, -2]]}}, "run_times": ["r²SCAN relaxation, force constants and local modes, in VASP, in the small cell (91 atoms): 2,037 s on 16 vCPUs (AMD EPYC).", "HSE06 relaxation and displacements, in VASP, in the small cell (91 atoms): 755 s on 32 vCPUs (AMD EPYC).", "PBEsol relaxation and displacements, in VASP, in the small cell (91 atoms): 324 s on 16 vCPUs (AMD EPYC).", "RPBE relaxation and displacements, in VASP, in the small cell (91 atoms): 366 s on 16 vCPUs (AMD EPYC).", "r²SCAN single point at another spin, in VASP, in the small cell (91 atoms): 125 s on 16 vCPUs (AMD EPYC)."]}